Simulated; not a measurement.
{"formula": "HfIrIn", "space_group": "P-62m", "property": "orbital make-up of the electronic states", "method": {"name": "r²SCAN, with Löwdin's projections of the states", "program": "our DFT code", "known_error": "In our tests on 61 crystals, our DFT code and VASP agreed within 0.05 eV on a centre and 1 point on a share nine times in ten, but another choice of orbitals often changes a share by 10 to 60% of itself, and typically moves a centre by 0.1 eV, or by 0.3 for an early metal's d and 0.7 for a metal's p."}, "notes": ["Our DFT code projects the states on free atoms' orbitals, made orthogonal by Löwdin's method, and our own script averages over energy, so counts and shares are approximate.", "A shell's centre is the mean energy of the middle 80% of its filled states, over all its element's atoms, and its marks are the means around their 10% and 90% points. Its count includes its share of the bonds, so a formally empty shell has one too.", "Energies are from the Fermi level, and states are counted down to −12 eV, or −17 for Hf 5d, In 5s and In 5p. A shell may have gaps between its marks, so its centre is a mean and needn't be a level. Weight in a distant band can pull a mark far out, and the centre too.", "Densities of states are of both spins, and are converged to about 5%, except beside narrow peaks and in dips. Those at the Fermi level are averaged over about 0.1 eV, so beside a steep edge they take in its tail.", "The rest of the states lies in shells that aren't named, such as most elements' outer s, or in no orbital, as between the atoms. Most metals' empty p shells aren't projected on, so their neighbours' counts and shares take in part of that weight.", "These states are calculated without spin–orbit coupling, which would split Hf 5d, In 5p and Ir 5d."], "caution": "The crystal's structure or ground state is in some doubt; see the notes after the results.", "values": {"filled_shells": {"Hf 5d": {"electrons_per_atom": 3.0, "centre_eV": -2.66, "lower_mark_eV": -5.8, "upper_mark_eV": -0.5}, "Ir 5d": {"electrons_per_atom": 8.0, "centre_eV": -2.94, "lower_mark_eV": -4.5, "upper_mark_eV": -1.5}, "In 5s": {"electrons_per_atom": 1.1, "centre_eV": -6.65, "lower_mark_eV": -8.9, "upper_mark_eV": -2.5}, "In 5p": {"electrons_per_atom": 2.4, "centre_eV": -3.35, "lower_mark_eV": -6.9, "upper_mark_eV": -0.6}}, "states_at_the_fermi_level_per_eV_per_atom": 0.31, "mean_states_per_eV_per_atom_in_ranges_from_the_fermi_level": {"−1.5 to 0 eV": 0.56, "−0.3 to 0 eV": 0.48, "0 to 0.3 eV": 0.19, "0 to 1.5 eV": 0.4}, "shares_at_the_fermi_level_percent": {"Ir 5d": 35, "Hf 5d": 34, "In 5p": 23, "In 5s": 1, "the rest": 7}, "states_at_the_fermi_level_per_eV_per_atom_of_its_element": {"Hf 5d": 0.32, "Ir 5d": 0.33, "In 5s": 0.011, "In 5p": 0.21}}, "structure": {"cell": {"a": 7.668, "c": 3.272}, "sites": [["Hf", "3f", 0.3883, 0, 0], ["Ir", "1a", 0, 0, 0], ["Ir", "2d", "1/3", "2/3", 0.5], ["In", "3g", 0.7201, 0, 0.5]], "relaxed_in": "r²SCAN", "starting_structure": "a guess, made by putting other elements into a known structure and scaling its cell"}, "ground_state": {"method": "r²SCAN", "program": "our DFT code", "energy_above_hull_meV_per_atom": 38, "magnetic_order": "ferromagnetic", "kind_of_order_is_decided_in_this_method": false}, "notes_on_the_results": {"notes": ["Within 1.5 eV of the Fermi level the density of states, per eV and atom and averaged over about 0.1 eV, is highest (0.93) at −0.85 eV. It stays above half of that from −1.18 to −0.58 eV. Within 1.5 eV of the Fermi level it is lowest (0.16) at +0.20 eV.", "The remaining notes are on the crystal's structure and ground state.", "The crystal's relaxation moved far from the starting structure.", "The magnetic order is undecided, since the lowest states are too close to rank with confidence. DFT often gives a metal weak moments that the real one lacks, so this one's may not be real.", "Spin–orbit coupling takes the ground state's density of states at the Fermi level from 0.31 to 0.23 per eV per atom.", "Spin–orbit coupling takes the ground state's largest spin moment from 0.20 to 0.11 μB."]}, "run_times": {"this_property": ["Our DFT code, r²SCAN single point with density of states (9 atoms, 396 k-points, 2,000-point k-mesh for the density of states, spin-polarised): 69 s on 16 vCPUs (AMD EPYC)."]}}